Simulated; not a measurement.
{"property": "nucleation of a metal on a surface: a small cluster, flat against heaped", "metal": "Bi", "atoms": 5, "substrate": "bare monoclinic HfO₂(-111)", "series": ["Bi clusters on bare monoclinic HfO₂(-111), by the number of atoms", "Clusters of 5 atoms on bare monoclinic HfO₂(-111), by the metal", "Clusters of 5 Bi atoms, by the substrate"], "slab": "The slab was cut from the bulk crystal, with 3 trilayers, of which the lowest is held. Its back is bare and relaxed. Its cell has 108 atoms.", "method": "Plane-wave PAW DFT, with a dipole correction, a 2×2 k-mesh and 0.03 eV of Gaussian smearing, from which the energies are extrapolated to none. r²SCAN+rVV10 (cutoff 570 eV) chose the structures. PBEsol (510 eV) and rev-vdW-DF2 (510 eV) relaxed those again wherever they give a value, with no wider search. All are on r²SCAN+rVV10's lattice. In the DFT code each final energy had a search for lower electronic states with collinear spins, which doesn't try every magnetic order. There is no spin–orbit, zero-point or thermal term, and no vibrations were calculated. The free atom is in each method's lowest state, which needn't be the real atom's.", "search": "The learned potentials PET-MAD-S v1.6.0 and PET-OMat-S v1.0.0 (with D3) and a third one relaxed 530 random, grown and altered starts, and any that split or came within 4.3 Å of its periodic image was dropped. r²SCAN+rVV10 at 450 eV on a 1×1 k-mesh shifted off Γ began to relax 23 of their low structures, and went on with 8, of which 4 had the full settings. A potential also chose some of the relaxations' steps, but every structure here ends on DFT's own forces (at most 0.06 eV/Å, or 0.08 in the other relaxed methods). In PBEsol the lone adatom is a lower one, at another site or spin than the one that is printed, from a separate search for its diffusion in the same cell. The clusters had no such search, so that is left out of the agreement on the binding's sign.", "definitions": "A cluster is heaped if an atom sits on top of others, or stands over 1.2 Å above one and clearly further from the slab, so an upright one counts. Any other is called flat, and can be tilted, puckered or even three-dimensional. Either may be a saddle. One under which a bond of the slab has parted counts apart, as reacted. Reactions, alloying and defects weren't searched for. But for their difference, the energies are of the lower of flat and heaped, and a positive binding is a gain.", "known_errors": "This method missed our own marks against measurements. In r²SCAN+rVV10, dimers' binding on metals had a median error of 47% (0.09 eV; always guessing the measured median gives 34%), too strong in 6 of 14, with the right sign in 10 of 11 changes over 0.1 eV. Lone atoms' binding, nearly all on metals, had a median error of 26% (0.53 eV; always guessing the measured median gives 15%), too strong in 21 of 26, with the right sign in 48 of 62 changes over 0.1 eV. Whether the flat cluster of six is the lower gave the observed wetting in 50 of 59 pairs, and wrongly said 'wets' in 9 and 'does not wet' in 0, while guessing that metals alone are wetted gets 50. No nitride, silica or passivated face was among these. A search of twice the effort from another seed, on 25 random pairs of this sort, ended over 0.1 eV lower for 8 of 129 structures and as much higher for 1 (by at most 1.2 eV, or 11% of that one's binding against free atoms). It found 6 forms that the first hadn't, and missed 3. With a denser mesh (and a metal one layer thicker) or a wider sheet, the binding per atom of 12 clusters of four against free atoms moved by at most 0.09 eV (2%). Heaped less flat moved by at most 0.11 eV (10% of its mean size), but for one case whose new search missed the lowest heap, by 2.0 eV.", "energies_eV": {"heaped less flat, for the whole cluster (positive if flat is lower)": {"r²SCAN+rVV10": -0.39, "PBEsol": -0.65, "rev-vdW-DF2": -0.46}, "binding per atom, against lone adatoms": {"r²SCAN+rVV10": 1.21, "PBEsol": 1.37, "rev-vdW-DF2": 1.32}, "binding of the last atom, against a lone adatom": {"r²SCAN+rVV10": 0.77, "PBEsol": 0.92, "rev-vdW-DF2": 0.88}, "binding per atom, against free atoms": {"r²SCAN+rVV10": 2.17, "PBEsol": 2.48, "rev-vdW-DF2": 2.39}, "binding against two clusters, of 3 and 2 atoms": {"r²SCAN+rVV10": 0.9, "PBEsol": 1.25, "rev-vdW-DF2": 0.99}}, "agreement_on_the_sign": {"heaped less flat, for the whole cluster (positive if flat is lower)": "all 3 methods agree", "binding per atom, against lone adatoms": "all 2 methods agree"}, "structures_in_r²SCAN+rVV10": {"surface_cell_ang": [[11.87, 0.0], [-4.94, 11.03]], "flat": {"shape": "planar", "raised_atoms": 0, "distances_between_neighbours_ang": [2.88, 2.88, 2.91, 2.94, 2.99], "each_atom's_nearest_in_the_slab_ang": ["O 3.17, Hf 3.54", "O 2.96", "Hf 3.31", "Hf 3.29", "O 2.19"], "heights_over_the_clean_slab's_highest_atom_but_H_ang": [2.4, 2.18, 1.84, 2.17, 2.17], "largest_move_of_a_slab_atom_but_H_ang": 0.22, "bader_charge_e": 0.24, "atoms'_Hirshfeld_moments_muB": [0.6, 0.2, 0.0, 0.0, 0.1], "moment_of_the_cell_muB": 1.0, "highest_filled_and_lowest_empty_level_on_the_mesh_from_the_vacuum_eV": [-4.8, -3.99], "binding_within_the_cluster_lifted_off_and_frozen_eV": 7.94, "binding_of_that_frozen_cluster_to_the_slab_eV": 2.5, "distance_to_its_periodic_image_ang": 7.1, "atoms_from_its_middle_ang": ["Bi 0.19 2.43 0.25", "Bi -1.64 -1.81 0.03", "Bi -2.28 0.98 -0.31", "Bi 1.23 -2.13 0.02", "Bi 2.49 0.53 0.01"], "nearest_slab_atoms_ang": ["O 2.85 0.86 -2.13", "O -3.42 -2.75 -2.13", "O 0.13 3.70 -2.65", "Hf 0.68 -2.16 -3.23", "Hf -1.78 0.31 -3.52"]}, "heaped": {"shape": "three-dimensional", "raised_atoms": 1, "distances_between_neighbours_ang": [2.97, 2.99, 3.0, 3.01, 3.05, 3.11, 3.13, 3.55], "each_atom's_nearest_in_the_slab_ang": ["O 3.01", "O 5.67", "O 3.12, Hf 3.29, O 3.53", "O 2.85", "O 2.81"], "heights_over_the_clean_slab's_highest_atom_but_H_ang": [2.42, 4.53, 1.72, 2.32, 2.1], "largest_move_of_a_slab_atom_but_H_ang": 0.24, "bader_charge_e": 0.26, "atoms'_Hirshfeld_moments_muB": [0.0, 0.3, 0.3, 0.0, 0.1], "moment_of_the_cell_muB": 1.0, "highest_filled_and_lowest_empty_level_on_the_mesh_from_the_vacuum_eV": [-4.24, -3.49], "binding_within_the_cluster_lifted_off_and_frozen_eV": 8.88, "binding_of_that_frozen_cluster_to_the_slab_eV": 1.95, "distance_to_its_periodic_image_ang": 7.8, "atoms_from_its_middle_ang": ["Bi -2.10 -0.50 -0.20", "Bi -0.06 0.08 1.91", "Bi 2.08 0.44 -0.90", "Bi 0.48 -2.04 -0.29", "Bi -0.41 2.02 -0.52"], "nearest_slab_atoms_ang": ["O 0.46 3.68 -2.61", "O -0.14 -3.58 -2.61", "O -2.86 -0.88 -3.08", "O 3.50 -1.01 -3.28", "Hf 1.52 -0.51 -4.00", "O -2.24 2.79 -3.17"]}}, "lone_adatom": {"binding_against_the_free_atom_eV": {"r²SCAN+rVV10": 0.96, "PBEsol": 1.1, "rev-vdW-DF2": 1.07}, "in_r²SCAN+rVV10": {"each_atom's_nearest_in_the_slab_ang": ["O 2.22"], "heights_over_the_clean_slab's_highest_atom_but_H_ang": [1.43], "largest_move_of_a_slab_atom_but_H_ang": 0.37, "bader_charge_e": 0.14, "atoms'_Hirshfeld_moments_muB": [0.8], "moment_of_the_cell_muB": 1.0, "highest_filled_and_lowest_empty_level_on_the_mesh_from_the_vacuum_eV": [-4.63, -3.44]}}, "free_atom's_unpaired_electrons": {"r²SCAN+rVV10": 3.0, "PBEsol": 3.0, "rev-vdW-DF2": 3.0, "HSE06+D3(BJ)": 3.0}, "clean_slab_in_r²SCAN+rVV10": {"band_edges_from_the_vacuum_on_a_2x2_mesh_through_Gamma_eV": [-6.84, -2.35]}, "other_runs": "Those of the lone adatom, the clean slab and the other references are in this pair's record of two atoms, and each smaller cluster's in its own.", "run_times": ["relaxations with a learned potential, and not DFT, 5 runs (113 atoms): 1 to 36 s each on one shared H100.", "search for a cluster's structures on the learned potential PET-MAD-S v1.6.0 (113 atoms): 1,115 s on 8 vCPUs (Intel Xeon).", "search for a cluster's structures on the learned potential PET-OMat-S v1.0.0 (113 atoms): 480 s on 8 vCPUs (Intel Xeon).", "r²SCAN+rVV10 points of a first look at a cluster, in the DFT code, 12 runs (113 atoms): 177 to 557 s each on 8 vCPUs (AMD EPYC, AMD EPYC 9755, Intel Xeon).", "r²SCAN+rVV10 points of a first look at a cluster (first steps chosen on PET-MAD-S v1.6.0, corrected to them), in the DFT code, 6 runs (113 atoms): 195 to 817 s each on 8 vCPUs (AMD EPYC, AMD EPYC 9755, Intel Xeon).", "r²SCAN+rVV10 points of a first look at a cluster (first steps chosen on PET-OMat-S v1.0.0, corrected to them), in the DFT code, 5 runs (113 atoms): 224 to 850 s each on 8 vCPUs (AMD EPYC, AMD EPYC 9755, Intel Xeon).", "r²SCAN+rVV10 points that relax a cluster, in the DFT code, 6 runs (113 atoms): 224 to 388 s each on 8 vCPUs (AMD EPYC, AMD EPYC 9755).", "r²SCAN+rVV10 points that relax a cluster (first steps chosen on PET-MAD-S v1.6.0, corrected to them), in the DFT code (113 atoms): 277 s on 8 vCPUs (AMD EPYC).", "r²SCAN+rVV10 points that relax a cluster (first steps chosen on PET-OMat-S v1.0.0, corrected to them), in the DFT code (113 atoms): 374 s on 8 vCPUs (AMD EPYC).", "r²SCAN+rVV10 points that relax a cluster, with the search for lower states, in the DFT code, 3 runs (113 atoms): 780 to 978 s each on 16 vCPUs (AMD EPYC).", "r²SCAN+rVV10 points that relax a cluster, with the search for lower states (first steps chosen on PET-MAD-S v1.6.0, corrected to them), in the DFT code (113 atoms): 1,902 s on 16 vCPUs (Intel Xeon).", "PBEsol points that relax a cluster, with the search for lower states, in the DFT code, 2 runs (113 atoms): 498 to 1,468 s each on 16 vCPUs (AMD EPYC, Intel Xeon).", "rev-vdW-DF2 points that relax a cluster, with the search for lower states, in the DFT code, 2 runs (113 atoms): 641 to 847 s each on 16 vCPUs (AMD EPYC 9755, Intel Xeon).", "r²SCAN+rVV10 single points of a cluster lifted off its slab, with the search for lower states, in the DFT code, 2 runs (5 atoms): 199 to 342 s each on 8 vCPUs (AMD EPYC 9755)."]}